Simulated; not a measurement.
{"formula": "Ti10PtSb5", "space_group": "I422", "property": "orbital make-up of the electronic states", "method": {"name": "r²SCAN, with Löwdin's projections of the states", "program": "our DFT code", "known_error": "In our tests on 61 crystals, our DFT code and VASP agreed within 0.05 eV on a centre and 1 point on a share nine times in ten, but another choice of orbitals often changes a share by 10 to 60% of itself, and typically moves a centre by 0.1 eV, or by 0.3 for an early metal's d and 0.7 for a metal's p."}, "notes": ["Our DFT code projects the states on free atoms' orbitals, made orthogonal by Löwdin's method, and our own script averages over energy, so counts and shares are approximate.", "A shell's centre is the mean energy of the middle 80% of its filled states, over all its element's atoms, and its marks are the means around their 10% and 90% points. Its count includes its share of the bonds, so a formally empty shell has one too.", "Energies are from the Fermi level, and states are counted down to −12 eV, or −17 for Ti 3d, Sb 5s and Sb 5p. A shell may have gaps between its marks, so its centre is a mean and needn't be a level. Weight in a distant band can pull a mark far out, and the centre too.", "Densities of states are of both spins, and are converged to about 5%, except beside narrow peaks and in dips. Those at the Fermi level are averaged over about 0.1 eV, so beside a steep edge they take in its tail.", "The rest of the states lies in shells that aren't named, such as most elements' outer s, or in no orbital, as between the atoms. Most metals' empty p shells aren't projected on, so their neighbours' counts and shares take in part of that weight.", "These states are calculated without spin–orbit coupling, which would split Pt 5d and Sb 5p."], "values": {"filled_shells": {"Ti 3d": {"electrons_per_atom": 3.0, "centre_eV": -1.5, "lower_mark_eV": -4.6, "upper_mark_eV": -0.3}, "Pt 5d": {"electrons_per_atom": 8.9, "centre_eV": -4.09, "lower_mark_eV": -5.4, "upper_mark_eV": -2.3}, "Sb 5s": {"electrons_per_atom": 1.5, "centre_eV": -10.57, "lower_mark_eV": -11.5, "upper_mark_eV": -7.8}, "Sb 5p": {"electrons_per_atom": 3.8, "centre_eV": -3.93, "lower_mark_eV": -5.8, "upper_mark_eV": -2.3}}, "states_at_the_fermi_level_per_eV_per_atom": 0.62, "mean_states_per_eV_per_atom_in_ranges_from_the_fermi_level": {"−1.5 to 0 eV": 1.0, "−0.3 to 0 eV": 0.73, "0 to 0.3 eV": 0.67, "0 to 1.5 eV": 0.96}, "shares_at_the_fermi_level_percent": {"Ti 3d": 88, "Sb 5p": 3, "Pt 5d": 2, "the rest": 7}, "states_at_the_fermi_level_per_eV_per_atom_of_its_element": {"Ti 3d": 0.87, "Pt 5d": 0.24, "Sb 5s": 0.008, "Sb 5p": 0.055}}, "structure": {"cell": {"a": 10.479, "c": 5.289}, "sites": [["Ti", "4c", 0, 0.5, 0], ["Ti", "16k", 0.0765, 0.2233, 0.248], ["Pt", "2a", 0, 0, 0], ["Sb", "2b", 0, 0, 0.5], ["Sb", "8j", 0.1634, 0.6634, 0.25]], "relaxed_in": "r²SCAN", "starting_structure": "a guess, made by putting other elements into another crystal's structure, and relaxing or resizing it with learned potentials"}, "ground_state": {"method": "r²SCAN", "program": "our DFT code", "energy_above_hull_meV_per_atom": 0, "magnetic_order": "none"}, "notes_on_the_results": {"notes": ["Within 1.5 eV of the Fermi level the density of states, per eV and atom and averaged over about 0.1 eV, is highest (1.71) at −0.80 eV. It stays above half of that from −1.03 to −0.23 eV. Within 1.5 eV of the Fermi level it is lowest (0.27) at the lower end of that range."]}, "run_times": {"this_property": ["Our DFT code, r²SCAN single point with density of states (16 atoms, 8×8×8 k-mesh, 14×14×14 k-mesh for the density of states): 2.3 min on 16 vCPUs (AMD EPYC)."]}}